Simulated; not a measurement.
{"subject": "Segregation of Sc to the Σ3 (112)[1-10] symmetric tilt boundary of Mo (bcc)", "series": ["Guests at the Σ3 (112)[1-10] symmetric tilt boundary of Mo (bcc), in which the guest changes", "Sc at the grain boundaries of Mo (bcc), in which the boundary changes", "Sc at the Σ3 (112)[1-10] symmetric tilt boundary of bcc metals, in which the host changes"], "method": "Plane-wave PAW r²SCAN, at a cutoff of 450 eV, with no spin–orbit coupling, zero-point energy or entropy. The periodic cell has 120 sites and one guest for every 0.73 nm² of the boundary, 8.9 Å from its images. Its size is fixed, and its second boundary, whose atoms are held, is 12.9 Å away. The learned potential PET-MAD proposed forms at the boundary from 18 starts. r²SCAN relaxed 3 of those forms, mostly the likeliest to be lowest. The perfect crystal, in a cell of 128 sites, was searched likewise. The starts had the guest both on sites and in holes, and an atom that it replaces goes to the perfect crystal. A guest beside a vacancy wasn't tried, and a large one may lie lower there. Relaxations ran to 0.015 eV/Å, looser than the program's default, on 6 k-points with a Gaussian smearing of 0.25 eV. Each energy is a single point on 30 k-points, at a smearing of 0.15 eV, with a search for lower electronic states, extrapolated to no smearing. In those the program solves a few k-points and interpolates to the rest, which isn't its default, and the search's trials take a coarser mesh. The other cells' meshes are about as dense. The other methods are such single points on r²SCAN's lowest structures, scaled to their own volume of Mo: PBEsol (300 eV, lengths × 0.9932) and RPBE (300 eV, lengths × 1.008). Neighbours are an element's atoms up to 1.25 times as far as its nearest. A segregation energy is a form's energy less that of the guest's lowest form in the perfect crystal, so a negative one means that the boundary binds it. Whether the guest would dissolve or precipitate isn't tested.", "known_errors": "In our tests on 14 cases in metals, twice the area moved the lowest segregation energy by 0.04 eV on average (6% of the mean size, and at most 0.20 eV), and the change in the work of separation by 0.05 eV on average (5% of the mean size, and at most 0.39 eV). Harder searches on other potentials found a form over 0.05 eV lower, in the bulk or at the boundary, in none of 40 random cases, and on the faces in 1 of 40.", "lab_check": "This sort missed its lab check, of segregation energies in metals. Differences between guests' enthalpies in one metal were off by 0.43 eV, or 139% of their measured size. The median of three of our higher-energy boundaries stood for a polycrystal. Ours is the lowest site's energy at 0 K, while a measurement is made hot, and averages over many sites.", "clean_boundary": {"method": "r²SCAN", "crystal": "bcc", "sigma": 3, "disorientation_deg": 60.0, "energy_J_m2": 0.627, "excess_volume_A": 0.07, "work_of_separation_J_m2": 5.64, "roomiest_hole_radius_A": 1.95, "roomiest_hole_radius_in_the_bulk_A": 1.76, "repeat_in_coincidence_cells": 1, "found_by": "A search of 3,682 trials on interatomic potentials, ranked by the learned PET-MAD, varied the grains' slide, the boundary's number of atoms and its repeat, at the crystal's composition. r²SCAN relaxed the lowest candidates, and this is the lowest of those that ended soundly, or the simplest that ties with it."}, "in_the_perfect_crystal": [{"form": "in place of Mo", "r²SCAN": {"site_without_the_guest": {"neighbours": "14 Mo at a mean 2.91 Å", "Voronoi_volume_A3": 15.6}, "guest_to_neighbours_A": {"Mo": [2.78, 2.78, 2.78, 2.78, 2.78, 2.78, 2.78, 2.78, 3.15, 3.15, 3.15, 3.15, 3.15, 3.15]}, "guest_Voronoi_volume_A3": 16.3, "largest_move_of_the_host_A": 0.05, "guest_Bader_charge_e": 1.36}}], "at_the_boundary": [{"form": "in place of Mo, on the plane (the roomiest site)", "such_places_per_nm2": 8.22, "r²SCAN": {"site_without_the_guest": {"neighbours": "14 Mo at a mean 2.94 Å", "Voronoi_volume_A3": 16.2}, "guest_to_neighbours_A": {"Mo": [2.79, 2.8, 2.8, 2.82, 2.82, 2.82, 2.83, 2.83, 3.16, 3.16, 3.16, 3.16, 3.2, 3.21]}, "guest_Voronoi_volume_A3": 16.9, "largest_move_of_the_host_A": 0.09, "guest_Bader_charge_e": 1.38, "segregation_energy_eV": 0.0}}, {"form": "in place of Mo, 1.4 Å from the plane", "such_places_per_nm2": 16.45, "r²SCAN": {"site_without_the_guest": {"neighbours": "13 Mo at a mean 2.89 Å", "Voronoi_volume_A3": 15.9}, "guest_to_neighbours_A": {"Mo": [2.74, 2.76, 2.76, 2.76, 2.81, 2.84, 2.86, 2.86, 3.11, 3.11, 3.12, 3.19, 3.19]}, "guest_Voronoi_volume_A3": 16.8, "largest_move_of_the_host_A": 0.13, "guest_Bader_charge_e": 1.36, "segregation_energy_eV": 0.09}}, {"form": "in place of Mo, 2.6 Å from the plane (the tightest site)", "such_places_per_nm2": 16.45, "r²SCAN": {"site_without_the_guest": {"neighbours": "14 Mo at a mean 2.91 Å", "Voronoi_volume_A3": 15.6}, "guest_to_neighbours_A": {"Mo": [2.76, 2.76, 2.77, 2.78, 2.78, 2.8, 2.8, 2.82, 3.14, 3.14, 3.15, 3.15, 3.16, 3.17]}, "guest_Voronoi_volume_A3": 16.4, "largest_move_of_the_host_A": 0.08, "guest_Bader_charge_e": 1.36, "segregation_energy_eV": 0.18}}], "lowest_form": {"segregation_energy_eV": {"r²SCAN": 0.0, "PBEsol": 0.04, "RPBE": 0.01}, "agreement": "In r²SCAN, PBEsol and RPBE the value is within 0.05 eV of zero."}, "cohesion": {"method": "The cell is parted at the weakest cut that was found for the clean boundary (others may be as weak) by 13 Å of vacuum, with a dipole correction, and relaxed. The change in the work of separation is the guest's energy on the faces less that in its lowest form at the boundary (Rice and Wang's measure), so a positive one strengthens it and a negative one embrittles it. This is ideal brittle parting, with no plasticity, and it matters only as far as the guest gathers there. r²SCAN relaxed 2 of the potential's forms on the faces.", "lab_check": "This sort passed its lab check, of the sign of a guest's effect on cohesion in metals. Most of those measurements are loose, and the size of the change is unchecked.", "with_the_guest_in_its_lowest_form_on_or_just_under_either_face": {"form": "in place of Mo, 0.4 Å beyond the outermost plane of a face", "r²SCAN": {"site_without_the_guest": {"neighbours": "8 Mo at a mean 2.80 Å"}, "guest_off_that_site_A": 0.38, "guest_to_neighbours_A": {"Mo": [2.85, 2.88, 2.9, 2.9, 2.91, 3.15, 3.15, 3.31]}, "largest_move_of_the_host_A": 0.12, "guest_Bader_charge_e": 1.28, "change_in_work_function_eV": -0.31, "segregation_energy_eV": -1.2}, "change_in_work_of_separation_eV_per_guest": {"r²SCAN": -1.19, "PBEsol": -1.25, "RPBE": -1.1}, "at_this_coverage": {"r²SCAN": {"J_m2": -0.26, "percent_of_the_clean_work": -4.6}}, "agreement": "The methods agree on the sign. In r²SCAN, PBEsol and RPBE it lowers the work of separation of the boundary. They span 0.15 eV, or 12% of the largest."}, "with_the_guest_left_where_that_cut_finds_it": "the same form"}, "structure": {"about": "The lowest form at the boundary, relaxed in r²SCAN, in Å, from the guest outwards. The boundary is normal to z.", "cell": [[8.912, 0.0, 0.0], [4.456, 8.186, 0.0], [0.0, 0.0, 25.87]], "atoms": "Sc 0.00 0.00 0.00; Mo 0.00 -2.79 0.00; Mo 0.00 -0.89 -2.65; Mo 0.00 -0.89 2.65; Mo 0.00 2.82 0.00; Mo 2.26 0.97 1.38; Mo -2.27 0.97 1.38; Mo -2.26 0.97 -1.38; Mo 2.27 0.97 -1.38; Mo -2.22 -1.78 -1.36; Mo 2.23 -1.78 -1.36; Mo 2.22 -1.79 1.36; Mo -2.23 -1.79 1.36; Mo 0.00 1.84 2.62; Mo 0.00 1.85 -2.62; Mo 4.45 0.02 0.00; Mo 0.00 -3.62 -2.62; Mo 0.00 -3.62 2.62; Mo -2.23 0.05 -3.91; Mo -2.23 0.05 3.91; Mo 2.24 0.05 3.91; Mo 2.24 0.05 -3.91; Mo 2.22 3.68 1.37; Mo -2.22 3.68 1.37; Mo -2.22 3.68 -1.37; Mo 2.22 3.68 -1.37; Mo -4.46 -2.70 0.00; Mo -2.23 -2.68 -3.91; Mo -2.23 -2.69 3.91; Mo 2.24 -2.68 -3.91; Mo 2.24 -2.69 3.91; Mo -4.45 -0.89 -2.62; Mo -4.46 -0.89 2.62; Mo 4.45 2.77 0.00; Mo 0.01 0.96 5.19; Mo 0.01 0.96 -5.19; Mo -2.22 2.78 3.92; Mo -2.22 2.78 -3.92; Mo 2.22 2.78 3.92; Mo 2.23 2.79 -3.92; Mo 0.01 -1.77 -5.18; Mo 0.01 -1.77 5.18; Mo 4.46 1.84 2.61; Mo 4.46 1.85 -2.61; Mo -4.45 -3.60 -2.63; Mo -4.45 -3.61 2.63; Mo 0.00 3.68 5.19; Mo 0.01 3.68 -5.19; Mo -2.22 -0.87 6.47; Mo -2.22 -0.87 -6.47; Mo 2.23 -0.87 6.47; Mo 2.23 -0.87 -6.47; Mo 4.46 0.95 5.18; Mo 4.46 0.96 -5.18; Mo -4.45 -1.77 -5.19; Mo -4.45 -1.78 5.19; Mo -2.22 1.86 6.48; Mo -2.22 1.86 -6.48; Mo 2.23 1.86 6.48; Mo 2.23 1.86 -6.48; Mo -2.22 -3.59 -6.48; Mo -2.22 -3.59 6.48; Mo 2.23 -3.59 6.48; Mo 2.23 -3.59 -6.48; Mo 4.46 3.68 5.18; Mo 0.01 0.04 7.76; Mo 0.01 0.04 -7.76; Mo 4.46 3.68 -5.18; Mo 0.01 -2.69 -7.77; Mo 0.01 -2.69 7.76; Mo 0.01 2.77 7.76; Mo 0.01 2.77 -7.76; Mo 4.46 0.04 7.76; Mo 4.46 0.04 -7.76; Mo -4.45 -2.69 7.76; Mo -4.45 -2.69 -7.76; Mo -2.22 0.94 9.04; Mo -2.22 0.95 -9.04; Mo 2.23 0.94 9.04; Mo 2.24 0.95 -9.04; Mo 4.46 2.77 7.76; Mo 4.46 2.77 -7.76; Mo -2.22 -1.78 9.04; Mo -2.22 -1.78 -9.04; Mo 2.24 -1.78 9.04; Mo 2.24 -1.78 -9.04; Mo -2.22 3.67 9.04; Mo -2.22 3.67 -9.04; Mo 2.23 3.67 9.04; Mo 2.23 3.67 -9.04; Mo 0.01 -0.86 10.33; Mo 0.01 -0.86 -10.33; Mo 0.01 1.87 10.33; Mo 0.01 1.87 -10.33; Mo 0.01 -3.59 10.33; Mo 0.01 -3.59 -10.33; Mo -4.45 -0.86 10.33; Mo -4.45 -0.86 -10.33; Mo 4.46 1.87 10.33; Mo 4.46 1.87 -10.33; Mo -2.22 0.04 11.58; Mo -2.22 0.04 -11.58; Mo 2.24 0.04 11.58; Mo 2.24 0.04 -11.58; Mo -4.45 -3.59 10.33; Mo -4.45 -3.59 -10.33; Mo -2.22 -2.69 11.58; Mo -2.22 -2.69 -11.58; Mo 2.24 -2.69 11.58; Mo 2.24 -2.69 -11.58; Mo -2.22 2.77 11.58; Mo -2.22 2.77 -11.58; Mo 2.24 2.77 11.58; Mo 2.24 2.77 -11.58; Mo 0.01 0.97 12.93; Mo 0.01 -1.76 12.93; Mo 0.01 3.70 12.93; Mo 4.47 0.97 12.93; Mo -4.45 -1.76 12.93; Mo 4.47 3.70 12.93"}, "run_times": ["relaxations with the learned potential PET-MAD, which propose the guest's sites, 3 runs (120 to 128 atoms): 50 to 203 s each on 16 vCPUs (AMD EPYC, Intel Xeon).", "r²SCAN relaxation, 9 runs (120 to 129 atoms): 177 to 1,985 s each on 8 vCPUs (AMD EPYC, Intel Xeon).", "r²SCAN single point, with a search for lower electronic states, in the DFT code, 2 runs (120 to 128 atoms): 340 to 486 s each on 16 vCPUs (AMD EPYC).", "r²SCAN single point, with a search for lower electronic states, in the DFT code, 6 runs (120 to 128 atoms): 33 to 150 s each on one H200.", "PBEsol stresses of the perfect crystal, for its lattice, in the DFT code (1 atoms): 5 s on 16 vCPUs (AMD EPYC).", "PBEsol single point, with a search for lower electronic states, in the DFT code, 4 runs (120 to 128 atoms): 21 to 33 s each on one H200.", "PBEsol single point, with a search for lower electronic states, in the DFT code, 2 runs (120 to 128 atoms): 144 to 208 s each on 16 vCPUs (AMD EPYC).", "RPBE stresses of the perfect crystal, for its lattice, in the DFT code (1 atoms): 4 s on 16 vCPUs (AMD EPYC).", "RPBE single point, with a search for lower electronic states, in the DFT code, 4 runs (120 to 128 atoms): 20 to 32 s each on one H200.", "RPBE single point, with a search for lower electronic states, in the DFT code, 2 runs (120 to 128 atoms): 100 to 302 s each on 16 vCPUs (AMD EPYC).", "r²SCAN relaxation, in which at least one calculation stopped for want of memory, 4 runs: 344 to 986 s each on 8 vCPUs (AMD EPYC).", "r²SCAN relaxation (120 atoms): 177 s on 16 vCPUs (AMD EPYC).", "r²SCAN relaxation, 3 runs (120 to 121 atoms): 18 to 21 s each on one H200."]}